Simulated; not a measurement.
{"series": "Diffusion of P along interfaces of Ir (fcc)", "what_changes": "the liner or cap", "about": "These values are gathered from the members' own records, and the series may have further members that aren't given here. A pair of members is compared in the methods that have both. The methods disagree on it if two put it in opposite orders, each by more than any stated margin, and it's otherwise too close to tell if one is within that margin. Signs are counted likewise. A percentage is null where the mean size is within the margin. Agreement between methods doesn't show that they're right.", "quantities": [{"quantity": "activation energy in the easiest direction, in eV", "methods_and_checks": ["r²SCAN forms and saddles in the DFT code, from a learned potential's search, with the other methods as single points on those structures, scaled to their own lattices. They're at 0 K, with one defect in a small periodic cell. Each activation energy counts from the lowest state in its own cell, so an interface that binds the mover can have a higher one than the crystal and still carry more. H, B, C, N and O were made to travel only as interstitials. Guests weren't tried inside the liner or cap. This sort missed its lab check, of activation energies along wires' interfaces. Differences between liners or caps were off by 0.39 eV, or 128% of their measured size. Real liners and caps are often amorphous, and ours are crystals."], "members": [{"member": "coincidence interface of Ir(111) with N-terminated TiN(111)", "r²SCAN": 1.49, "PBEsol": 1.55, "RPBE": 1.45}, {"member": "coincidence interface of Ir(111) with O-terminated α-quartz SiO2(0001)", "note": "For P as an interstitial, or on a site beside an interstitial Ir atom, at the interface: the host can rebuild around it into a structure that is 0.34 eV lower in r²SCAN, at the relaxations' settings. That was set aside, so its forms here are only metastable, and a route through rebuilt ones might have a lower top."}, {"member": "coincidence interface of Ir(111) with Si-terminated 3C-SiC(111)", "r²SCAN": 2.93, "PBEsol": 3.06, "RPBE": 2.75}, {"member": "coincidence interface of Ir(111) with Ta-terminated WC-type TaN(0001)", "r²SCAN": 2.13, "PBEsol": 2.58, "RPBE": 2.0}, {"member": "coincidence interface of Ir(111) with Ti-terminated TiN(111)", "r²SCAN": 2.92, "PBEsol": 3.35, "RPBE": 2.78}, {"member": "coincidence interface of Ir(111) with β-Si3N4(0001)", "r²SCAN": 2.42, "PBEsol": 2.71, "RPBE": 2.23}]}, {"quantity": "segregation energy of the lowest state, in eV (negative where it's bound)", "methods_and_checks": ["r²SCAN forms and saddles in the DFT code, from a learned potential's search, with the other methods as single points on those structures, scaled to their own lattices. They're at 0 K, with one defect in a small periodic cell. Each activation energy counts from the lowest state in its own cell, so an interface that binds the mover can have a higher one than the crystal and still carry more. H, B, C, N and O were made to travel only as interstitials. Guests weren't tried inside the liner or cap. This sort missed its lab check, of activation energies along wires' interfaces. Differences between liners or caps were off by 0.39 eV, or 128% of their measured size. Real liners and caps are often amorphous, and ours are crystals."], "members": [{"member": "coincidence interface of Ir(111) with N-terminated TiN(111)", "r²SCAN": -2.65, "PBEsol": -2.58, "RPBE": -2.44}, {"member": "coincidence interface of Ir(111) with O-terminated α-quartz SiO2(0001)", "note": "For P as an interstitial, or on a site beside an interstitial Ir atom, at the interface: the host can rebuild around it into a structure that is 0.34 eV lower in r²SCAN, at the relaxations' settings. That was set aside, so its forms here are only metastable, and a route through rebuilt ones might have a lower top.", "r²SCAN": -3.92, "PBEsol": -3.46, "RPBE": -3.41}, {"member": "coincidence interface of Ir(111) with Si-terminated 3C-SiC(111)", "r²SCAN": -1.48, "PBEsol": -1.15, "RPBE": -1.28}, {"member": "coincidence interface of Ir(111) with Ta-terminated WC-type TaN(0001)", "r²SCAN": -1.22, "PBEsol": -1.15, "RPBE": -1.1}, {"member": "coincidence interface of Ir(111) with Ti-terminated TiN(111)", "r²SCAN": -1.06, "PBEsol": -1.07, "RPBE": -0.98}, {"member": "coincidence interface of Ir(111) with β-Si3N4(0001)", "r²SCAN": -2.35, "PBEsol": -2.23, "RPBE": -2.09}], "agreement": {"margin": 0.05, "all methods": {"on_each_member's_sign": {"agree": 6, "disagree": 0}, "on_each_pair's_order": {"agree": 14, "disagree": 0, "too_close_to_tell": 1}}, "PBEsol against r²SCAN": {"on_each_member's_sign": {"agree": 6, "disagree": 0}, "on_each_pair's_order": {"agree": 14, "disagree": 0, "too_close_to_tell": 1}, "mean_difference": 0.173, "mean_absolute_difference_as_percent_of_the_mean_size": 8.4, "mean_absolute_difference_in_changes_between_members_as_percent_of_their_mean_size": 16.3}, "RPBE against r²SCAN": {"on_each_member's_sign": {"agree": 6, "disagree": 0}, "on_each_pair's_order": {"agree": 15, "disagree": 0}, "mean_difference": 0.23, "mean_absolute_difference_as_percent_of_the_mean_size": 10.9, "mean_absolute_difference_in_changes_between_members_as_percent_of_their_mean_size": 13.3}}}, {"quantity": "activation energy in the easiest direction less the perfect crystal's, in eV", "methods_and_checks": ["r²SCAN forms and saddles in the DFT code, from a learned potential's search, with the other methods as single points on those structures, scaled to their own lattices. They're at 0 K, with one defect in a small periodic cell. Each activation energy counts from the lowest state in its own cell, so an interface that binds the mover can have a higher one than the crystal and still carry more. H, B, C, N and O were made to travel only as interstitials. Guests weren't tried inside the liner or cap. This sort missed its lab check, of activation energies along wires' interfaces. Differences between liners or caps were off by 0.39 eV, or 128% of their measured size. Real liners and caps are often amorphous, and ours are crystals."], "members": [{"member": "coincidence interface of Ir(111) with N-terminated TiN(111)", "r²SCAN": -0.64, "RPBE": -0.61}, {"member": "coincidence interface of Ir(111) with O-terminated α-quartz SiO2(0001)", "note": "For P as an interstitial, or on a site beside an interstitial Ir atom, at the interface: the host can rebuild around it into a structure that is 0.34 eV lower in r²SCAN, at the relaxations' settings. That was set aside, so its forms here are only metastable, and a route through rebuilt ones might have a lower top."}, {"member": "coincidence interface of Ir(111) with Si-terminated 3C-SiC(111)", "r²SCAN": 0.8, "RPBE": 0.69}, {"member": "coincidence interface of Ir(111) with Ta-terminated WC-type TaN(0001)", "r²SCAN": 0.0, "PBEsol": -0.01, "RPBE": -0.06}, {"member": "coincidence interface of Ir(111) with Ti-terminated TiN(111)", "r²SCAN": 0.79, "PBEsol": 0.76, "RPBE": 0.72}, {"member": "coincidence interface of Ir(111) with β-Si3N4(0001)", "r²SCAN": 0.29, "PBEsol": 0.12, "RPBE": 0.17}]}, {"quantity": "activation energy of that mover's dilute flux in the easiest direction less the perfect crystal's, in eV (with the segregation energy counted)", "methods_and_checks": ["r²SCAN forms and saddles in the DFT code, from a learned potential's search, with the other methods as single points on those structures, scaled to their own lattices. They're at 0 K, with one defect in a small periodic cell. Each activation energy counts from the lowest state in its own cell, so an interface that binds the mover can have a higher one than the crystal and still carry more. H, B, C, N and O were made to travel only as interstitials. Guests weren't tried inside the liner or cap. This sort missed its lab check, of activation energies along wires' interfaces. Differences between liners or caps were off by 0.39 eV, or 128% of their measured size. Real liners and caps are often amorphous, and ours are crystals."], "members": [{"member": "coincidence interface of Ir(111) with N-terminated TiN(111)", "r²SCAN": -3.29, "PBEsol": -3.62, "RPBE": -3.06}, {"member": "coincidence interface of Ir(111) with O-terminated α-quartz SiO2(0001)", "note": "For P as an interstitial, or on a site beside an interstitial Ir atom, at the interface: the host can rebuild around it into a structure that is 0.34 eV lower in r²SCAN, at the relaxations' settings. That was set aside, so its forms here are only metastable, and a route through rebuilt ones might have a lower top.", "r²SCAN": -4.41, "PBEsol": -4.55, "RPBE": -3.89}, {"member": "coincidence interface of Ir(111) with Si-terminated 3C-SiC(111)", "r²SCAN": -0.68, "PBEsol": -0.67, "RPBE": -0.59}, {"member": "coincidence interface of Ir(111) with Ta-terminated WC-type TaN(0001)", "r²SCAN": -1.22, "PBEsol": -1.16, "RPBE": -1.16}, {"member": "coincidence interface of Ir(111) with Ti-terminated TiN(111)", "r²SCAN": -0.27, "PBEsol": -0.31, "RPBE": -0.26}, {"member": "coincidence interface of Ir(111) with β-Si3N4(0001)", "r²SCAN": -2.07, "PBEsol": -2.11, "RPBE": -1.92}], "agreement": {"margin": 0.05, "all methods": {"on_each_member's_sign": {"agree": 6, "disagree": 0}, "on_each_pair's_order": {"agree": 15, "disagree": 0}}, "PBEsol against r²SCAN": {"on_each_member's_sign": {"agree": 6, "disagree": 0}, "on_each_pair's_order": {"agree": 15, "disagree": 0}, "mean_difference": -0.08, "mean_absolute_difference_as_percent_of_the_mean_size": 5.2, "mean_absolute_difference_in_changes_between_members_as_percent_of_their_mean_size": 8.2}, "RPBE against r²SCAN": {"on_each_member's_sign": {"agree": 6, "disagree": 0}, "on_each_pair's_order": {"agree": 15, "disagree": 0}, "mean_difference": 0.177, "mean_absolute_difference_as_percent_of_the_mean_size": 8.9, "mean_absolute_difference_in_changes_between_members_as_percent_of_their_mean_size": 10.6}}}]}